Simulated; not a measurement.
{"material": "P6₃/mmc Ti₂AlC(0001) on R-3m Ba₃P₂O₈(0001)", "family": "metals on semiconductors and insulators", "design": {"substrate": "Ba3P2O8", "film": "Ti2AlC", "fit": 1}, "method": "One abrupt interface between two stoichiometric slabs in vacuum, at 0 K, with the film strained to the substrate. Indices are on the axes of each space group's standard setting. Each crystal was relaxed beforehand in r²SCAN+rVV10 in VASP. The learned potential PET-MAD ranked its faces and endings, and with D3 chose the arrangement, and but for magnetic metals and some other magnets set the film's thinning and inner displacements and each slab's far face, which DFT holds as they are. r²SCAN+rVV10 in our DFT code (PAW, 480 eV, dipole correction) relaxed up to 6 Å on each side of the interface, and the same atoms of each slab alone, for up to three pairs of endings. The values are those of the pair with the highest work of separation less the cost of its two cuts, which is the potential's less what the bare slabs gain in DFT. Band edges are those of the unstrained bulk crystals in HSE06, plus any spin–orbit shift from r²SCAN in VASP, lined up by the atoms' potentials in each slab's middle, and followed to the interface along any field there.", "check_against_measurements": {"summary": "The barriers were compared with published measurements on 249 pairs, whatever face was measured and with a pair's two barriers related by its measured gap, and were 0.45 eV off for electrons and 0.53 for holes (root mean square), with the largest misses on wide gaps. Their differences between two substrates under one metal beat predicting none, though for electrons only narrowly without the gaps of over 5 eV, but those between two metals on one substrate didn't: they were 0.44 eV off against 0.38, though 70% of those measured at 0.2 eV or more had the right sign. The works were compared with those of 62 pairs, mostly from liquid drops on ceramics or glass and then raised by 28% (the median by which the solid metals' calculated surface energies exceed their liquids' measured surface tensions), and were 0.76 J/m² too high on average, most of all on nitrides, SiC and diamond, and their differences were worse than predicting none (1.04 against 0.54 J/m²). The dipole is unchecked. Where two metals' barriers were calculated to differ by 0.65 eV or more, the measured difference was typically a third of that, so a ranking of metals is the calculation's, and may not hold in real contacts. The 25 electron barriers that were calculated at 0.6 eV or less, with 1.5 eV or more for holes, were 0.5 eV too low on average. About a fifth of the library was added after this comparison: most of its magnets, ordered alloys and semimetals, every crystal of over 24 atoms, and those with Pr, Nd or a noble gas. Eleven electron barriers with those metals, seven of them Cr's, were then 0.77 eV off, or 0.43 without Cr on BN, which was 2.2 eV too low. Three more were stopped unfinished.", "properties": {"electron barrier": {"bar": "missed, with an error in a change of substrate of 0.63 eV, against a bar of 0.40 and 1.31 for predicting no change", "least_change_taken_as_resolved": "0.65 eV"}, "hole barrier": {"bar": "missed, with an error in a change of substrate of 0.80 eV, against a bar of 0.40 and 1.71 for predicting no change", "least_change_taken_as_resolved": "0.8 eV"}}, "failed": {"a barrier's change between two metals on one substrate": "an error of 0.44 eV, against a bar of 0.40 and 0.38 for predicting no change", "work of separation": "an error in a change of 1.04 J/m², against a bar of 0.45 and 0.54 for predicting no change"}}, "known_limit": "Against measurements of liquid metals on crystals with a gap, this method's works of separation did worse than predicting no change. They are those of ideal, clean faces, and can be many times the measured ones, above all on diamond, SiC and nitrides. Our DFT code often warns that a k-mesh, which is shifted off Γ, lacks the crystal's symmetry. For 107 bulk crystals with that warning, the HSE06 gaps were within 0.1 eV of VASP's. Its effect on the slabs is untested.", "warnings": ["Nothing tests how far the two crystals would react in time, or whether this interface could be grown. Other faces, endings or oxygen contents can give very different values."], "caution": "Some of these results are doubtful; see the notes after them.", "substrate": {"formula": "Ba3P2O8", "space_group": "R-3m", "lattice_lengths_A": [5.575, 5.575, 20.902], "face": "(0001)", "cells_in_the_ending": 1, "outer_planes_before_relaxing": "Ba, O₃ at 0.5 Å, P at 1.1 Å, BaO₂ at 2.6 Å", "on_the_relaxed_bare_face": "each element's outermost atom lies at a depth of 0.0 Å for Ba, 0.4 Å for O and 0.9 Å for P", "hse06_gap_eV": 7.06, "r2scan_rvv10_gap_without_spin_orbit_coupling_eV": 5.98, "spin_orbit_coupling_included": true, "bare_ionisation_energy_eV": 5.31, "bare_electron_affinity_eV": -1.75}, "film": {"formula": "Ti2AlC", "space_group": "P6_3/mmc", "lattice_lengths_A": [3.052, 3.052, 13.682], "face": "(0001)", "cells_in_the_ending": 1, "outer_planes_before_relaxing": "Ti, C at 1.1 Å, Ti at 2.3 Å", "on_the_relaxed_bare_face": "each element's outermost atom lies at a depth of 0.0 Å for Ti, 1.1 Å for C and 4.5 Å for Al", "note": "The lattice lengths are the unstrained crystal's, and the bare levels the strained film's.", "bare_work_function_eV": 4.81}, "fit": "13 cells of Ti₂AlC(0001) on 4 of Ba₃P₂O₈(0001), with [2-750] along [1-210], in 107.7 Å² and 260 atoms; the film is strained by +1.3% and +1.3% in the plane and −0.6% along its normal", "values": {"electron_barrier_eV": 0.84, "hole_barrier_eV": 6.22, "work_of_separation_J_per_m2": 0.64, "shortest_distance_across_A": 2.1, "interface_dipole_eV": 5.72}, "standard_errors": {"electron_barrier_eV": 0.14, "hole_barrier_eV": 0.14, "interface_dipole_eV": 0.14}, "definitions": {"electron_barrier_eV": "The substrate's conduction edge less the Fermi level.", "hole_barrier_eV": "The Fermi level less the substrate's valence edge.", "work_of_separation_J_per_m2": "The energy to part the interface into two relaxed slabs, with the film still strained.", "shortest_distance_across_A": "The shortest distance between an atom of the substrate and one of the film.", "interface_dipole_eV": "How far joining raises the film's levels against the substrate's, from where a common vacuum level puts them.", "standard_errors": "Rough allowances for tied endings, a field in a slab, charge in r²SCAN's bands or a semimetal's gap on the k-mesh. They aren't statistical, and leave out the method's own error."}, "search": ["the learned potential PET-MAD, with D3's dispersion, relaxed 32 placings of 2 pairs of endings, and has a work of separation of 1.09 J/m² for this one", "Ba₃P₂O₈ ends, before relaxing and in one cell of its face, in Ba, O₃ at 0.5 Å, P at 1.1 Å, BaO₂ at 2.6 Å", "Ti₂AlC ends, before relaxing and in one cell of its face, in Ti, C at 1.1 Å, Ti at 2.3 Å"], "other_endings": ["in the same DFT with Ti₂AlC ending in Al, Ti at 2.3 Å, which ranks 0.39 J/m² behind: electron barrier 5.18 eV, hole barrier 1.88 eV, dipole +0.88 eV and work of separation 0.25 J/m², with a bare work function of 4.31 eV for Ti₂AlC and Al–Ba nearest across (its joined cell's furthest atom, of Ba, moved 0.16 Å)"], "bonding": "shortest distance across 2.10 Å (Ti–O, the film's atom first); contacts within 1.17 times their covalent radii and 0.7 Å of both atoms' shortest: Ti–O 7.4 per nm² at 2.10–2.31 Å, Ti–P 0.9 per nm² at 2.85 Å, Ti–Ba 4.6 per nm² at 3.28–4.07 Å", "structure": {"cell_A": [[11.15, 0.0, 0.0], [-5.575, 9.656, 0.0], [0.0, 0.0, 48.0]], "symbols": "Ba O O O P O Ba O P O O O Ba Ba O O O P O Ba O P O O O Ba Ba O O O P O Ba O P O O O Ba Ba O O O P O Ba O P O O O Ba Ba O O O P O Ba O P O O O Ba Ba O O O P O Ba O P O O O Ba Ba O O O P O Ba O P O O O Ba Ba O O O P O Ba O P O O O Ba Ba O O O P O Ba O P O O O Ba Ba O O O P O Ba O P O O O Ba Ba O O O P O Ba O P O O O Ba Ba O O O P O Ba O P O O O Ba Al Ti C Ti Al Ti C Ti Al Ti C Ti Al Ti C Ti Al Ti C Ti Al Ti C Ti Al Ti C Ti Al Ti C Ti Al Ti C Ti Al Ti C Ti Al Ti C Ti Al Ti C Ti Al Ti C Ti Al Ti C Ti Al Ti C Ti Al Ti C Ti Al Ti C Ti Al Ti C Ti Al Ti C Ti Al Ti C Ti Al Ti C Ti Al Ti C Ti Al Ti C Ti Al Ti C Ti Al Ti C Ti Al Ti C Ti", "substrate_atoms": 156, "positions_from_the_learned_potential_A": [[2.79, 4.83, 7.06], [4.04, 2.33, 7.5], [1.53, 2.34, 7.5], [2.78, 0.16, 7.49], [2.79, 1.61, 8.03], [2.78, 1.6, 9.57], [0.0, 3.22, 9.53], [2.79, 4.83, 9.59], [-2.79, 4.83, 11.13], [1.53, 4.1, 11.65], [-1.53, 4.1, 11.65], [0.0, 1.45, 11.65], [2.79, 1.61, 12.19], [-0.0, 3.22, 13.91], [1.26, 0.73, 14.45], [4.32, 0.73, 14.45], [2.79, 3.37, 14.45], [-2.79, 4.83, 14.98], [0.0, 0.0, 16.52], [2.79, 1.61, 16.54], [-0.0, 3.22, 16.55], [-0.0, 3.22, 18.09], [-1.26, 2.49, 18.62], [1.26, 2.49, 18.62], [0.0, 4.67, 18.62], [0.0, 0.0, 19.16], [2.79, 1.61, 20.88], [1.22, 3.99, 21.61], [-1.3, 4.03, 21.56], [-0.08, 1.81, 21.6], [-0.06, 3.28, 22.12], [-0.14, 3.3, 23.66], [10.98, 0.13, 23.69], [2.92, 1.72, 23.48], [2.85, 1.7, 25.01], [1.55, 0.99, 25.48], [4.08, 0.95, 25.58], [2.82, 3.14, 25.57], [0.32, 3.14, 26.56], [0.0, 9.65, 7.06], [1.26, 7.16, 7.5], [-1.25, 7.17, 7.5], [-0.01, 4.99, 7.49], [-0.0, 6.44, 8.03], [-0.0, 6.43, 9.57], [-2.79, 8.05, 9.53], [0.0, 9.65, 9.59], [0.0, 0.0, 11.13], [-1.26, 8.93, 11.65], [-4.32, 8.93, 11.65], [-2.79, 6.28, 11.65], [0.0, 6.44, 12.19], [-2.79, 8.05, 13.91], [-1.53, 5.56, 14.45], [1.53, 5.56, 14.45], [-0.0, 8.2, 14.45], [-5.58, 9.66, 14.98], [-2.79, 4.83, 16.52], [-0.0, 6.44, 16.54], [-2.79, 8.05, 16.55], [-2.79, 8.05, 18.09], [-4.05, 7.32, 18.62], [-1.53, 7.32, 18.62], [-2.79, 9.5, 18.62], [-2.79, 4.83, 19.16], [-0.0, 6.44, 20.88], [-1.52, 8.78, 21.53], [-4.06, 8.79, 21.68], [-2.79, 6.6, 21.53], [-2.77, 8.05, 22.1], [-2.6, 7.96, 23.63], [-2.8, 4.99, 23.64], [-0.35, 6.91, 25.6], [-0.36, 6.74, 27.11], [-1.44, 5.73, 27.59], [1.02, 6.24, 27.61], [-0.67, 8.12, 27.77], [-3.07, 8.29, 26.36], [-2.79, 4.83, 7.06], [9.62, 2.33, 7.5], [7.11, 2.34, 7.5], [8.35, 0.16, 7.49], [8.36, 1.61, 8.03], [8.36, 1.6, 9.57], [5.58, 3.22, 9.53], [8.36, 4.83, 9.59], [2.79, 4.83, 11.13], [7.1, 4.1, 11.65], [4.05, 4.1, 11.65], [5.58, 1.45, 11.65], [8.36, 1.61, 12.19], [5.58, 3.22, 13.91], [6.83, 0.73, 14.45], [9.89, 0.73, 14.45], [8.36, 3.37, 14.45], [2.79, 4.83, 14.98], [5.58, 0.0, 16.52], [8.36, 1.61, 16.54], [5.58, 3.22, 16.55], [5.58, 3.22, 18.09], [4.32, 2.49, 18.62], [6.83, 2.49, 18.62], [5.58, 4.67, 18.62], [5.58, 0.0, 19.16], [8.36, 1.61, 20.88], [6.96, 3.88, 21.58], [4.44, 3.88, 21.58], [5.7, 1.69, 21.62], [5.7, 3.16, 22.12], [5.76, 3.16, 23.67], [-0.13, 9.53, 23.67], [8.75, 1.09, 25.55], [8.72, 1.23, 27.06], [7.65, 0.26, 27.66], [10.12, 0.86, 27.64], [8.38, 2.68, 27.52], [5.56, 3.32, 26.38], [-5.57, 9.65, 7.06], [6.83, 7.16, 7.5], [4.32, 7.17, 7.5], [5.57, 4.99, 7.49], [5.57, 6.44, 8.03], [5.57, 6.43, 9.57], [2.79, 8.05, 9.53], [5.58, 9.65, 9.59], [5.58, 0.0, 11.13], [4.32, 8.93, 11.65], [1.26, 8.93, 11.65], [2.79, 6.28, 11.65], [5.58, 6.44, 12.19], [2.79, 8.05, 13.91], [4.05, 5.56, 14.45], [7.1, 5.56, 14.45], [5.58, 8.2, 14.45], [-0.0, 9.66, 14.98], [2.79, 4.83, 16.52], [5.58, 6.44, 16.54], [2.79, 8.05, 16.55], [2.79, 8.05, 18.09], [1.53, 7.32, 18.62], [4.05, 7.32, 18.62], [2.79, 9.5, 18.62], [2.79, 4.83, 19.16], [5.58, 6.44, 20.88], [3.96, 8.81, 21.64], [1.44, 8.74, 21.52], [2.75, 6.58, 21.5], [2.7, 8.02, 22.07], [2.57, 7.96, 23.62], [2.96, 4.74, 23.51], [5.66, 6.31, 23.48], [5.61, 6.4, 25.02], [4.37, 5.64, 25.54], [6.88, 5.76, 25.62], [5.5, 7.87, 25.47], [2.88, 7.72, 26.3], [3.73, 2.57, 40.94], [3.29, 4.3, 38.72], [5.01, 3.81, 37.57], [3.72, 2.57, 36.43], [3.29, 4.31, 34.2], [3.72, 2.55, 32.01], [4.99, 3.81, 30.9], [3.31, 4.26, 29.74], [1.58, 4.8, 40.94], [1.15, 6.53, 38.72], [2.86, 6.04, 37.57], [1.58, 4.8, 36.43], [1.15, 6.53, 34.2], [1.57, 4.81, 31.98], [2.89, 6.02, 30.86], [1.26, 6.5, 29.67], [0.73, 1.83, 40.94], [0.29, 3.56, 38.72], [2.01, 3.07, 37.57], [0.72, 1.83, 36.43], [0.29, 3.56, 34.2], [0.7, 1.82, 31.98], [2.03, 3.05, 30.91], [0.37, 3.54, 29.84], [-0.56, 7.03, 40.94], [-1.0, 8.76, 38.72], [0.72, 8.27, 37.57], [-0.57, 7.03, 36.43], [-1.0, 8.76, 34.2], [-0.56, 7.03, 31.9], [0.72, 8.26, 30.72], [-1.04, 8.78, 29.65], [-1.42, 4.06, 40.94], [-1.85, 5.79, 38.72], [-0.14, 5.29, 37.57], [-1.42, 4.06, 36.43], [-1.85, 5.79, 34.2], [-1.42, 4.06, 31.92], [-0.14, 5.33, 30.74], [-1.9, 5.78, 29.62], [8.87, 1.08, 40.94], [8.44, 2.82, 38.72], [-1.0, 2.32, 37.57], [8.87, 1.09, 36.43], [8.44, 2.82, 34.2], [8.87, 1.09, 31.9], [-1.02, 2.32, 30.74], [8.39, 2.87, 29.63], [-2.7, 9.26, 40.94], [2.43, 1.33, 38.72], [4.15, 0.84, 37.57], [-2.71, 9.26, 36.43], [2.44, 1.34, 34.2], [-2.71, 9.24, 31.96], [4.14, 0.83, 30.84], [2.42, 1.34, 29.72], [-3.56, 6.28, 40.94], [-4.0, 8.02, 38.72], [-2.28, 7.52, 37.57], [-3.57, 6.28, 36.43], [-4.0, 8.02, 34.2], [-3.56, 6.28, 31.96], [-2.28, 7.52, 30.76], [-4.06, 8.02, 29.78], [6.73, 3.31, 40.94], [6.29, 5.05, 38.72], [8.01, 4.55, 37.57], [6.72, 3.31, 36.43], [6.3, 5.05, 34.2], [6.74, 3.3, 31.95], [8.0, 4.56, 30.78], [6.23, 5.07, 29.76], [5.87, 0.34, 40.94], [5.44, 2.08, 38.72], [7.15, 1.58, 37.57], [5.87, 0.34, 36.43], [5.44, 2.08, 34.2], [5.88, 0.34, 31.93], [7.16, 1.58, 30.73], [5.36, 2.12, 29.78], [5.44, 8.51, 40.94], [10.58, 0.59, 38.72], [1.15, 0.1, 37.57], [5.44, 8.51, 36.43], [10.58, 0.59, 34.2], [5.41, 8.53, 31.98], [1.15, 0.1, 30.85], [10.65, 0.6, 29.6], [4.59, 5.54, 40.94], [4.15, 7.28, 38.72], [5.87, 6.78, 37.57], [4.58, 5.54, 36.43], [4.15, 7.28, 34.2], [4.57, 5.53, 32.01], [5.86, 6.77, 30.91], [4.18, 7.22, 29.78], [2.44, 7.77, 40.94], [2.01, 9.5, 38.72], [3.72, 9.01, 37.57], [2.44, 7.77, 36.43], [2.01, 9.51, 34.2], [2.44, 7.79, 31.95], [3.73, 9.02, 30.75], [2.02, 9.48, 29.66]], "relaxed_positions_A": [[2.79, 4.83, 7.06], [4.04, 2.33, 7.5], [1.53, 2.34, 7.5], [2.78, 0.16, 7.49], [2.79, 1.61, 8.03], [2.78, 1.6, 9.57], [0.0, 3.22, 9.53], [2.79, 4.83, 9.59], [-2.79, 4.83, 11.13], [1.53, 4.1, 11.65], [-1.53, 4.1, 11.65], [0.0, 1.45, 11.65], [2.79, 1.61, 12.19], [0.0, 3.22, 13.91], [1.26, 0.73, 14.45], [4.32, 0.73, 14.45], [2.79, 3.37, 14.45], [-2.79, 4.83, 14.98], [0.0, 0.0, 16.52], [2.79, 1.61, 16.54], [0.0, 3.22, 16.55], [0.0, 3.22, 18.09], [-1.26, 2.49, 18.62], [1.26, 2.49, 18.62], [0.0, 4.67, 18.62], [0.0, 0.0, 19.16], [2.79, 1.61, 20.88], [1.24, 3.95, 21.5], [-1.28, 3.98, 21.43], [-0.06, 1.77, 21.5], [-0.04, 3.24, 22.01], [-0.13, 3.27, 23.54], [10.82, 0.06, 23.7], [3.05, 1.66, 23.39], [2.88, 1.57, 24.93], [1.58, 0.81, 25.27], [4.09, 0.84, 25.53], [2.77, 3.0, 25.49], [0.18, 2.85, 26.37], [0.0, 9.65, 7.06], [1.26, 7.16, 7.5], [-1.25, 7.17, 7.5], [-0.01, 4.99, 7.49], [-0.0, 6.44, 8.03], [-0.0, 6.43, 9.57], [-2.79, 8.05, 9.53], [0.0, 9.65, 9.59], [0.0, 0.0, 11.13], [-1.26, 8.93, 11.65], [-4.32, 8.93, 11.65], [-2.79, 6.28, 11.65], [0.0, 6.44, 12.19], [-2.79, 8.05, 13.91], [-1.53, 5.56, 14.45], [1.53, 5.56, 14.45], [0.0, 8.2, 14.45], [-5.58, 9.66, 14.98], [-2.79, 4.83, 16.52], [0.0, 6.44, 16.54], [-2.79, 8.05, 16.55], [-2.79, 8.05, 18.09], [-4.05, 7.32, 18.62], [-1.53, 7.32, 18.62], [-2.79, 9.5, 18.62], [-2.79, 4.83, 19.16], [0.0, 6.44, 20.88], [-1.49, 8.79, 21.43], [-4.01, 8.76, 21.7], [-2.74, 6.58, 21.43], [-2.7, 8.02, 22.04], [-2.42, 7.86, 23.55], [-2.65, 5.0, 23.69], [-0.89, 6.07, 25.85], [-0.41, 6.11, 27.29], [-0.82, 4.8, 28.05], [1.1, 6.31, 27.48], [-1.11, 7.26, 28.11], [-3.08, 8.15, 26.43], [-2.79, 4.83, 7.06], [9.62, 2.33, 7.5], [7.11, 2.34, 7.5], [8.35, 0.16, 7.49], [8.36, 1.61, 8.03], [8.36, 1.6, 9.57], [5.58, 3.22, 9.53], [8.36, 4.83, 9.59], [2.79, 4.83, 11.13], [7.1, 4.1, 11.65], [4.05, 4.1, 11.65], [5.58, 1.45, 11.65], [8.36, 1.61, 12.19], [5.58, 3.22, 13.91], [6.83, 0.73, 14.45], [9.89, 0.73, 14.45], [8.36, 3.37, 14.45], [2.79, 4.83, 14.98], [5.58, 0.0, 16.52], [8.36, 1.61, 16.54], [5.58, 3.22, 16.55], [5.58, 3.22, 18.09], [4.32, 2.49, 18.62], [6.83, 2.49, 18.62], [5.58, 4.67, 18.62], [5.58, 0.0, 19.16], [8.36, 1.61, 20.88], [6.96, 3.9, 21.48], [4.43, 3.9, 21.5], [5.69, 1.71, 21.44], [5.7, 3.16, 22.01], [5.76, 3.06, 23.54], [-0.04, 9.73, 23.6], [8.68, 1.17, 25.45], [8.55, 1.29, 26.98], [7.46, 0.34, 27.55], [9.92, 0.86, 27.59], [8.25, 2.74, 27.43], [5.46, 3.33, 26.51], [-5.57, 9.65, 7.06], [6.83, 7.16, 7.5], [4.32, 7.17, 7.5], [5.57, 4.99, 7.49], [5.57, 6.44, 8.03], [5.57, 6.43, 9.57], [2.79, 8.05, 9.53], [5.58, 9.65, 9.59], [5.58, 0.0, 11.13], [4.32, 8.93, 11.65], [1.26, 8.93, 11.65], [2.79, 6.28, 11.65], [5.58, 6.44, 12.19], [2.79, 8.05, 13.91], [4.05, 5.56, 14.45], [7.1, 5.56, 14.45], [5.58, 8.2, 14.45], [0.0, 9.66, 14.98], [2.79, 4.83, 16.52], [5.58, 6.44, 16.54], [2.79, 8.05, 16.55], [2.79, 8.05, 18.09], [1.53, 7.32, 18.62], [4.05, 7.32, 18.62], [2.79, 9.5, 18.62], [2.79, 4.83, 19.16], [5.58, 6.44, 20.88], [3.99, 8.77, 21.47], [1.47, 8.76, 21.42], [2.74, 6.57, 21.47], [2.73, 8.03, 21.99], [2.66, 8.07, 23.52], [2.97, 4.69, 23.53], [5.65, 6.22, 23.38], [5.64, 6.32, 24.92], [4.38, 5.61, 25.46], [6.89, 5.65, 25.51], [5.6, 7.8, 25.34], [3.22, 7.71, 26.68], [3.67, 2.73, 40.96], [3.24, 4.47, 38.75], [4.95, 3.97, 37.59], [3.67, 2.74, 36.46], [3.24, 4.47, 34.22], [3.64, 2.72, 32.0], [4.96, 3.99, 30.91], [3.31, 4.46, 29.77], [1.53, 4.96, 40.96], [1.09, 6.7, 38.75], [2.81, 6.2, 37.59], [1.52, 4.96, 36.46], [1.09, 6.7, 34.22], [1.53, 4.97, 31.98], [2.83, 6.2, 30.88], [1.23, 6.72, 29.67], [0.67, 1.99, 40.96], [0.24, 3.73, 38.75], [1.95, 3.23, 37.59], [0.67, 1.99, 36.46], [0.24, 3.73, 34.22], [0.64, 2.0, 31.94], [1.96, 3.24, 30.83], [0.27, 3.76, 29.73], [-0.62, 7.19, 40.96], [-1.05, 8.93, 38.75], [0.67, 8.43, 37.59], [-0.62, 7.19, 36.46], [-1.05, 8.93, 34.22], [-0.59, 7.2, 31.95], [0.66, 8.42, 30.74], [-1.14, 8.9, 29.69], [-1.47, 4.22, 40.96], [-1.91, 5.95, 38.75], [-0.19, 5.46, 37.59], [-1.48, 4.22, 36.46], [-1.91, 5.96, 34.22], [-1.48, 4.21, 31.93], [-0.17, 5.5, 30.8], [-1.91, 5.98, 29.71], [8.82, 1.25, 40.96], [8.38, 2.98, 38.75], [-1.05, 2.49, 37.59], [8.81, 1.25, 36.46], [8.38, 2.99, 34.22], [8.83, 1.28, 31.86], [-1.07, 2.51, 30.66], [8.28, 3.07, 29.59], [-2.76, 9.42, 40.96], [2.38, 1.5, 38.75], [4.1, 1.0, 37.59], [-2.77, 9.42, 36.46], [2.38, 1.5, 34.22], [-2.77, 9.44, 31.99], [4.09, 0.99, 30.81], [2.37, 1.51, 29.69], [-3.62, 6.45, 40.96], [-4.05, 8.18, 38.75], [-2.34, 7.69, 37.59], [-3.62, 6.45, 36.46], [-4.05, 8.18, 34.22], [-3.6, 6.44, 32.0], [-2.34, 7.69, 30.84], [-4.1, 8.19, 29.79], [6.68, 3.48, 40.96], [6.24, 5.21, 38.75], [7.96, 4.72, 37.59], [6.67, 3.48, 36.46], [6.24, 5.21, 34.22], [6.69, 3.47, 31.97], [7.94, 4.72, 30.79], [6.19, 5.26, 29.75], [5.82, 0.51, 40.96], [5.38, 2.24, 38.75], [7.1, 1.74, 37.59], [5.81, 0.51, 36.46], [5.38, 2.24, 34.22], [5.83, 0.5, 31.92], [7.1, 1.74, 30.69], [5.32, 2.31, 29.78], [5.39, 8.68, 40.96], [10.53, 0.75, 38.75], [1.09, 0.26, 37.59], [5.38, 8.68, 36.46], [10.53, 0.76, 34.22], [5.37, 8.72, 32.0], [1.1, 0.28, 30.83], [10.61, 0.73, 29.58], [4.53, 5.71, 40.96], [4.1, 7.44, 38.75], [5.81, 6.94, 37.59], [4.52, 5.71, 36.46], [4.1, 7.44, 34.22], [4.52, 5.71, 32.04], [5.83, 6.95, 30.92], [4.13, 7.4, 29.81], [2.39, 7.93, 40.96], [1.95, 9.67, 38.75], [3.67, 9.17, 37.59], [2.38, 7.94, 36.46], [1.95, 9.67, 34.22], [2.39, 7.95, 31.98], [3.69, 9.19, 30.77], [1.98, 9.58, 29.65]], "largest_force_eV_per_A": 0.263}, "notes_on_the_results": {"warnings": ["The slab of Ba₃P₂O₈ carries a field, by which its levels are put 0.94 eV lower at the interface than in its middle. The values are less sure for that.", "The joined cell has rearranged, moving an atom of O in Ba₃P₂O₈ by 2.8 Å, and another search could end elsewhere.", "Relaxation hadn't settled in the joined cell (0.26 eV/Å)."]}, "run_times": ["structure search with the learned potential PET-MAD and D3 (260 atoms): 1,049 s on 16 vCPUs (AMD EPYC).", "r²SCAN+rVV10 potentials and edges of a bulk crystal in our DFT code (13 atoms): 5 s on 16 vCPUs (AMD EPYC).", "HSE06 band edges of a bulk crystal in our DFT code (13 atoms): 21 s on 16 vCPUs (Intel Xeon).", "r²SCAN+rVV10 relaxation of a slab in our DFT code, 3 runs (260 atoms): 5,447 to 7,917 s each on 16 vCPUs (AMD EPYC).", "r²SCAN+rVV10 single point of a slab in our DFT code (260 atoms): 3,037 s on 60 vCPUs (Intel Xeon).", "r²SCAN+rVV10 relaxation of a slab in our DFT code, 4 runs (104 to 260 atoms): 75 to 1,072 s each on 16 vCPUs (AMD EPYC).", "r²SCAN+rVV10 single point of a slab in our DFT code, 3 runs (104 to 156 atoms): 109 to 132 s each on 16 vCPUs (AMD EPYC).", "r²SCAN+rVV10 single point of a slab in our DFT code (260 atoms): 528 s on 60 vCPUs (Intel Xeon)."]}